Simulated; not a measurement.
{"series": "Pairs of B on a site of C with a defect on a site of C in 4H-SiC, at the charge -1", "what_changes": "the partner", "about": "These values are gathered from the members' own records, and the series may have further members that aren't given here. A pair of members is compared in the methods that have both. The methods disagree on it if two put it in opposite orders, each by more than any stated margin, and it's otherwise too close to tell if one is within that margin. Signs are counted likewise. A percentage is null where the mean size is within the margin. Agreement between methods doesn't show that they're right.", "quantities": [{"quantity": "the relaxation volume with the Fermi level tied to the valence band's edge, in Å³", "methods_and_checks": ["Plane-wave PAW DFT, from supercells' stresses, with each method on its own lattice. Against measurements, and as a share of their mean size, HSE06 missed the volumes of 12 dopants in Si, Ge, GaAs and diamond by 20% on average, the pressure shifts of 16 levels in Si, Ge, GaAs and InP by 19%, and the traceless dipoles of 6 defects in Si and diamond by 26%, with every clear sign right. Most of those levels' shifts are largely the band's own. No other host was checked, and so no oxide or nitride."], "members": [{"member": "B on a site of C", "HSE06": 9.7, "DD-r²SCAN": 9.8, "r²SCAN": 9.8}, {"member": "O on a site of C", "HSE06": 7.6, "DD-r²SCAN": 7.8, "r²SCAN": 7.9}, {"member": "S on a site of C", "HSE06": 16.0, "DD-r²SCAN": 16.1, "r²SCAN": 16.1}, {"member": "Si on a site of C", "HSE06": 20.6, "DD-r²SCAN": 20.9, "r²SCAN": 20.9}, {"member": "a vacancy of C", "HSE06": 2.6, "DD-r²SCAN": 2.9, "r²SCAN": 3.0}], "agreement": {"margin": 0.7, "all methods": {"on_each_member's_sign": {"agree": 5, "disagree": 0}, "on_each_pair's_order": {"agree": 10, "disagree": 0}}, "DD-r²SCAN against HSE06": {"on_each_member's_sign": {"agree": 5, "disagree": 0}, "on_each_pair's_order": {"agree": 10, "disagree": 0}, "mean_difference": 0.2, "mean_absolute_difference_as_percent_of_the_mean_size": 1.8, "mean_absolute_difference_in_changes_between_members_as_percent_of_their_mean_size": 1.4}, "r²SCAN against HSE06": {"on_each_member's_sign": {"agree": 5, "disagree": 0}, "on_each_pair's_order": {"agree": 10, "disagree": 0}, "mean_difference": 0.24, "mean_absolute_difference_as_percent_of_the_mean_size": 2.1, "mean_absolute_difference_in_changes_between_members_as_percent_of_their_mean_size": 1.8}}}]}